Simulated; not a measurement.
{"reaction": "Mo(NH2)2Cl3 + NH3 → Mo(NH2)3Cl2 + HCl", "what": "Protolysis in the gas: the NH2 of NH3 takes the place of Cl on Mo, and that leaves with its H.", "about": "One reaction of two uncharged molecules in the gas. The first is a precursor for atomic layer or chemical vapour deposition, a fragment of one or the product of its earlier exchanges, and the other a co-reactant, etchant, by-product or radical that it may meet. Such reactions run where doses overlap, and are only analogues of those on a surface. The reaction was listed by rule, so the same pair may react faster in another way, and its molecules may never have been made. Each is taken as a monomer, though some, such as BH3 and many of Al's, dimerise. Formulas show which atoms are joined, and no multiple bonds.", "method": {"program": "PySCF 2.15.1, in Gaussian basis sets with density fitting. Elements beyond Kr have scalar-relativistic core potentials, and lighter ones no relativity.", "search": "The learned potential OrbMol-v2 searched each molecule's shapes, conformers and spins. It sought the path from random guesses with the bonds half made, and by drawing the free molecules together, and followed each saddle down on both sides. Isomers of one complex are taken to interconvert freely.", "structures": "The lowest few forms of each molecule and the lowest path's saddles were relaxed in ωB97X-D3(BJ), in def2-TZVP with def2-SVP on C and H. So were that path's intermediates, and the reactants' complex and the deepest one where the potential binds them by over 34 kJ/mol, in one whole spin. That functional also gave the harmonic vibrations (by finite differences), the dipoles, the Mayer bond orders and the Hirshfeld charges, whose free atoms are spherical, spin-restricted Hartree–Fock ones.", "energies": "Single points on those structures in def2-TZVPD, with no counterpoise correction. ωB97M-V is the main method, and each molecule has the spin that is lowest in it. Open shells are unrestricted, and so is a singlet saddle, pair's complex or molecule with a partly filled d shell, where ωB97X-D3(BJ) finds that lower. Those states were tested for stability only in that functional, from which the others start. The d⁰ molecules of Cr, Ru and Os were tested too, unless a doubt says otherwise, but are taken as open shells only where all four functionals prefer that by 8 kJ/mol or more, since exact exchange favours it. Other singlet molecules are restricted and untested. r²SCAN has no exact exchange, and usually puts barriers too low. Spin–orbit coupling is left out, but for the levels of free O, OH and halogen atoms, which are from separate first-order PBE0 runs in our DFT code.", "CCSD(T)": "On restricted Hartree–Fock orbitals with a frozen core, in def2-TZVPP, plus MP2's change on going to def2-QZVPP. It isn't extrapolated to a complete basis. Transition metals' outer s and p shells, and the d shells of Ga to Br and In to I, are correlated in these valence bases with no counterpoise correction, which overbinds their saddles and complexes (by up to 26 kJ/mol, or 39%, in a few tests in MP2).", "thermal_terms": "Ideal gases at 1 bar, of rigid rotors with unscaled harmonic vibrations, each in one conformer. The entropy of modes under about 100 cm⁻¹ is damped by Grimme's formula. All the methods share these terms.", "rates": "Transition-state theory from the free reactants over each saddle, with Eckart's tunnelling. That is in series with their meeting, as hard spheres 5 Å across, and with the products' parting, by detailed balance with such a meeting (or for a single product, with its falling apart at kT/h). They're forward rates, in the limit of high pressure, with any complex in a steady state. An error of 10 kJ/mol changes one eightfold at 300 °C. The shared entropies' error can be tenfold too, and isn't in the spread."}, "known_errors": ["Against measurements on small molecules, ωB97M-V missed three of our five marks. Its reaction enthalpies are off by 7 kJ/mol on average (8%) in 27 cases with no transition metal, which passed, and by 20 (24%) in 14 with one, which missed. Its 16 rates of abstraction are off threefold on average, which passed. Its 12 other rates are off twentyfold, and their changes between like cases by 106%, which missed. The worst are its only two of transition metals: Ti(NMe2)4 with NH3 is ten million times too slow, for no known reason, and Fe(CO)4 with H2, which changes spin, 20,000 times too fast. Its 20 activation energies are off by 7 kJ/mol (42%), which missed. In that order CCSD(T), which lacks that Ti case, is off by 6%, 16%, elevenfold, eightfold and 21%. Four more cases have no calculated rate. Nearly all the rates are of silanes and germanes, and none is of Mo, W, Ru, Rh or Ir, nor of an exchange between centres, a silylation, an addition to an oxo or a transfer of O.", "In 47 random cases with a rate, most of them small, a separate search from other random starts gave one over ten times higher in 1 (2%), by 300,000 times, and over ten times lower in 2.", "DFT refines only the potential's lowest saddle for a stage, unless that fails. "], "molecules": {"Mo(NH2)2Cl3": {"spin": "doublet", "reacting_bonds": ["Mo–Cl 2.30 Å, order 1.10"], "charges_e": ["Mo +0.72"], "dipole_D": 2.09, "symmetry_number": 2}, "NH3": {"spin": "singlet", "reacting_bonds": ["H–N 1.01 Å, order 1.00"], "dipole_D": 1.7, "symmetry_number": 3}, "Mo(NH2)3Cl2": {"spin": "doublet", "reacting_bonds": ["Mo–N 1.92 Å, order 1.20"], "charges_e": ["Mo +0.75"], "dipole_D": 1.86, "symmetry_number": 2}, "HCl": {"spin": "singlet", "reacting_bonds": ["H–Cl 1.28 Å, order 0.99"], "dipole_D": 1.26, "symmetry_number": 1}}, "reaction_enthalpy_at_298_K_kJ_mol": {"ωB97M-V": 22.2, "PW6B95-D3(BJ)": 33.0, "PBE0-D3(BJ)": 30.6, "r²SCAN-D4": 34.6, "CCSD(T)": 24.8, "range": "12.4 kJ/mol, 43% of their mean size", "signs": "agree"}, "of_which_zero_point_kJ_mol": -7.9, "reaction_entropy_at_298_K_J_mol_K": -7.8, "ωB97M-V_reaction_free_energy_at_1_bar_kJ_mol": {"100 °C": 25.0, "200 °C": 25.4, "300 °C": 25.6, "400 °C": 25.6}, "paths": [{"whole_spin": "doublet", "tries": 324, "path": "The lowest found. A lower one may exist.", "stages": [{"saddle_between": "the reactants' complex and the products' complex, by descents in DFT", "imaginary_mode_cm-1": "708i", "enthalpy_over_the_free_reactants_at_298_K_kJ_mol": {"ωB97M-V": 3.0, "PW6B95-D3(BJ)": 12.0, "PBE0-D3(BJ)": -6.1, "r²SCAN-D4": -3.0, "CCSD(T)": 6.4, "range": "18.1 kJ/mol, of values near zero", "signs": "differ"}, "of_which_zero_point_kJ_mol": -6.2, "entropy_at_298_K_J_mol_K": -150.9, "parting": ["Mo–Cl 3.63 Å, order 0.10", "H–N 1.37 Å, order 0.34"], "forming": ["Mo–N 2.03 Å, order 0.89", "H–Cl 1.50 Å, order 0.62"], "charge_on_the_first_reactants_atoms_e": -0.07, "spin_on_them": 0.98, "structure_Å": "Mo 0.00 0.00 0.00; Cl 1.25 -1.05 1.65; Cl -1.33 1.72 -0.81; Cl -2.57 -2.56 -0.18; N 1.43 1.24 -0.11; H 1.29 2.18 -0.45; H 2.26 1.14 0.47; N 0.07 -1.19 -1.41; H 0.74 -1.23 -2.17; H -0.67 -1.89 -1.42; N -1.55 -0.31 1.28; H -2.10 -1.39 0.64; H -1.32 -0.62 2.22; H -2.28 0.40 1.31"}], "lowest_complexes_found": [{"what": "the reactants' complex", "enthalpy_over_the_free_reactants_at_298_K_kJ_mol": {"ωB97M-V": -90.8, "PW6B95-D3(BJ)": -83.3, "PBE0-D3(BJ)": -85.0, "r²SCAN-D4": -81.4, "range": "9.4 kJ/mol, 11% of their mean size", "signs": "agree"}, "entropy_at_298_K_J_mol_K": -141.1, "parting": ["Mo–Cl 2.34 Å, order 0.98", "H–N 1.02 Å, order 0.96"], "forming": ["Mo–N 2.28 Å, order 0.47", "H–Cl 2.73 Å, order 0.00"], "charge_on_the_first_reactants_atoms_e": -0.22, "spin_on_them": 1.0}]}], "rates": {"°C": [100, 200, 300, 400], "log10_rate_constant_cm3_per_molecule_and_s": {"ωB97M-V": [-14.8, -14.5, -14.4, -14.2], "PW6B95-D3(BJ)": [-16.0, -15.5, -15.2, -14.9], "PBE0-D3(BJ)": [-14.2, -13.7, -13.6, -13.5], "r²SCAN-D4": [-14.7, -14.0, -13.9, -13.8], "CCSD(T)": [-15.3, -14.9, -14.7, -14.5], "range": [1.8, 1.8, 1.6, 1.4]}, "ωB97M-V_log10_chance_per_collision": [-5.5, -5.3, -5.2, -5.1], "ωB97M-V_limited_at_300_°C_by": "a saddle", "ωB97M-V_tunnelling_factor_at_the_highest_saddle": [1.0, 1.0, 1.0, 1.0]}, "run_times": ["search over shapes, conformers and spins, with the learned potential OrbMol-v2, 4 runs (2 to 12 atoms): 10 to 56 s each on 4 vCPUs (AMD EPYC, Intel Xeon).", "ωB97X-D3(BJ) relaxations and vibrations, and single points in four functionals, in PySCF, 2 runs (10 to 12 atoms): 2,566 to 2,792 s each on 8 vCPUs (AMD EPYC).", "ωB97X-D3(BJ) relaxations and vibrations, and single points in four functionals, in PySCF, 2 runs (2 to 4 atoms): 8 to 16 s each on 4 vCPUs (AMD EPYC).", "search for a reaction's path, with the learned potential OrbMol-v2, 2 runs (14 atoms): 759 to 905 s each on 16 vCPUs (AMD EPYC).", "ωB97X-D3(BJ) saddle search and vibrations, and single points in four functionals, in PySCF (14 atoms): 4,017 s on 8 vCPUs (AMD EPYC).", "ωB97X-D3(BJ) relaxation of a complex, its vibrations, and single points in four functionals, in PySCF (14 atoms): 2,962 s on 8 vCPUs (AMD EPYC).", "CCSD(T) in a triple-zeta basis, and MP2 in that and a quadruple-zeta one, in PySCF, 2 runs (12 to 14 atoms): 9,890 to 16,905 s each on 32 vCPUs (AMD EPYC).", "CCSD(T) in a triple-zeta basis, and MP2 in that and a quadruple-zeta one, in PySCF (10 atoms): 7,662 s on 16 vCPUs (Intel Xeon).", "CCSD(T) in a triple-zeta basis, and MP2 in that and a quadruple-zeta one, in PySCF, 2 runs (2 to 4 atoms): 4 to 8 s each on 4 vCPUs (AMD EPYC)."]}